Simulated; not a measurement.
{"film": "amorphous InGaZnO₄ of low density (5.53 g/cm³)", "defect": "one added Cl", "series": "Added Cl atoms in amorphous InGaZnO₄ of low density (5.53 g/cm³), from site to site", "method": "Plane-wave PAW DFT in our DFT code, at the one k-point (¼, ¼, ¼) and at the film's own fixed lattice. r²SCAN found the structures, with the middle of a smooth cutoff at 330 eV in the searches and then at 540 eV. HSE06, DD-PBE0 and HISS are single points at those structures, at 510 eV. DD-PBE0 has 1/ε∞ = 0.292 of exact exchange, by the film's calculated ε∞, and HISS is a double range-separated hybrid. An even number of electrons was relaxed without spin, and then tested for a lower magnetic state in r²SCAN, but not in the hybrids. \"HSE06, relaxed\" is no single point, but has each structure converged again in HSE06. At each charge DFT relaxed starting structures about the site. Where a first round of those gave a form of the wanted sort, with an even number of electrons, a learned potential proposed more. The lowest form of that sort was taken, which needn't be the lowest in the cell. Where hops were searched, it then settled, step by step, into any lower minimum that it reaches with its charge kept, either over less than 0.2 eV or, if that minimum is no hop away, by a way no higher than its lowest hop. The film wasn't annealed about it. Only the ion Cl⁻ was searched, between the film's atoms or in the place of an O that it pushes out. The first starts lay within about 3.5 Å of the chosen O, and were followed wherever they relaxed to. A hop moves the defect by over 1.5 Å, or changes which anions are bonded to each other. It keeps its charge all the way, and in r²SCAN has a barrier back of at least 0.15 eV. Ways on which the charge leaves for a band weren't aimed at, and don't count. A move of under 2.5 Å counts only if the ion both loses a metal and gains one. Changing places with an O was hardly searched. A hop may only cross the void that it's in, and leaving that can take several times as much, so the lowest doesn't show how mobile it is. A hop's barrier is r²SCAN's highest saddle over the start, with no zero-point energy or correction for images. Where it has several, those within 0.1 eV of that one were tested too, and some lower ones, as where its prefactor is large. Its rate adds the waiting time over any of them that lengthens the wait by a quarter or more in some method. An untested one may still be the slowest. A rate is along that one way, and counts no time in any minimum but the start. A hop's end may fall further. A single hop may be undone, so these aren't the activation energies of diffusion. Climbing-image nudged elastic bands (NEBs) ran towards the likeliest neighbouring minima. A saddle was sought at each hump, and any that converged was relaxed down both sides, until saddles, or NEBs with no hump, joined the two ends, or a few rounds had run. The lowest hops found are given, with each sort of end in turn. Rates are from harmonic transition-state theory with quantum modes and no thermal expansion, times Skodje and Truhlar's tunnelling factor for a parabolic barrier. A prefactor is one saddle's rate divided by exp(−barrier/kT), so it includes the zero-point energy, which the barrier leaves out. Every method's rate has r²SCAN's prefactor, in which any other mode within 15 cm⁻¹ of zero counts as 15. The modes are the whole cell's, at the lower cutoff. Structures and charges are r²SCAN's. A way that was still unjoined after a few rounds of NEBs was dropped, unless those put it under every joined hop, in which case more were run. In, Ga and Zn count as bonded to O, F or N within 2.65, 2.35 and 2.5 Å, and to Cl within 0.35 more. Two anions are bonded within 2.1 Å, or 2.3 with Cl. A metal's count of O leaves out an added O₂. Its bond to O is broken or made if it passes that length by 0.15 Å on both sides.", "film's_making": "The film is modelled by 8 cubic, periodic and stoichiometric cells of 168 atoms, with no surface and no hydrogen of their own. A learned potential cooled each from a melt, at 10 K/ps from 1,900 to 700 K, in a swollen box that it then released, which left it less dense, with wider voids. r²SCAN relaxed the cells to zero pressure, though a cube keeps a shear stress of about 1 GPa, and aged them: it put a vacancy (neutral, and +2) or a proton at each O, or a hydride beside each metal atom, relaxed, undid that and relaxed again, and kept any form that was over 0.04 eV lower with no O–O or metal–metal bond. A wider search can still find lower ones. A sputtered or ALD film isn't made so, and its structure may differ.", "known_errors": "At 14 sites of seven such defects in two compositions, r²SCAN's search was repeated with about twice the starts and paths. Two, of F and Cl in an O's place, found lower starts and hadn't ended. Of the others' 14 lowest barriers, eight stayed within 0.05 eV, and six fell, by 3 to 23%, so a lower hop is often missed. Converged again in cells four times as large, in r²SCAN at the lower cutoff, 13 barriers moved by 0.06 eV (root mean square; 4% of their mean), and one of them by about 20%. Another, which moves 26 atoms, didn't converge there. At the same structures, 94 r²SCAN barriers, none of them O₂'s, differed in VASP by 0.05 eV (root mean square; 4% of their mean), and the oxide ion's by 9%. Against the RPA at the same structures, 131 barriers of F, Cl, N₂ and the oxide ion differed by 8% in r²SCAN, 4% in HSE06, 5% in DD-PBE0 and 14% in HISS (root mean squares, over their mean of 1.3 eV). These defects' prefactors weren't tested, and nor was the harmonic approximation.", "lab_check": "We know of no measured barrier or rate that is surely this defect's, so these values are unchecked.", "cell": {"atoms": "In24 Ga24 Zn24 O96", "side_Å": 13.13, "film's_density_g/cm³": 5.53}, "site": "cell 3, site 116, an O that was chosen at random, apart from its cell's others", "charges": [{"charge": "−1", "start": {"it_is": "a chloride ion", "its_anions": [{"atom": "Cl", "its_metals_(and_how_many_O_each_has)": "Zn at 2.27 Å (3 O), Zn at 2.49 Å (3 O)", "Bader_charge_e": -0.66}]}, "search": "21 relaxations at neighbouring places, 19 NEBs and 14 saddles, some of which may be the same", "hops": [{"hop": "Cl moves to another place", "its_move_Å": 1.61, "its_metals": {"kept": "none", "lost": "Zn2", "gained": "Zn2"}, "saddles_on_the_way": 1, "film's_change": {"furthest_move": "Cl by 1.61 Å", "move_over_0.5_Å": "1 Cl, 1 O, 2 Zn and 1 In", "bonds_broken": "1 In–O and 1 Zn–O", "bonds_made": "1 In–O"}, "saddle": {"its_unstable_mode_moves_most": "Cl", "its_anions": [{"atom": "Cl", "its_metals_(and_how_many_O_each_has)": "Zn at 2.63 Å (4 O), Zn at 2.80 Å (3 O)", "Bader_charge_e": -0.71}], "atoms_within_3.5_Å_of_the_moving_Cl_xyz": "Cl 0.00 0.00 0.00; Zn 2.21 -1.33 0.53; Zn -0.26 2.72 -0.62; Zn -0.02 -2.78 -0.90; O 1.74 -2.09 -1.47; O 2.62 0.15 1.74; O -2.83 -0.96 1.16; O 0.64 2.26 -2.26; O -0.80 -0.34 -3.17; Zn -1.70 -2.32 1.86", "imaginary_wavenumber_cm⁻¹": 107}, "end": {"it_is": "a chloride ion", "its_anions": [{"atom": "Cl", "its_metals_(and_how_many_O_each_has)": "Zn at 2.35 Å (3 O), Zn at 2.62 Å (4 O)", "Bader_charge_e": -0.67}]}, "end_over_the_start_eV": {"r²SCAN": 0.29, "HSE06": 0.25, "DD-PBE0": 0.25, "HISS": 0.26, "HSE06, relaxed": 0.25}, "barrier_eV": {"r²SCAN": 0.48, "HSE06": 0.48, "DD-PBE0": 0.51, "HISS": 0.57, "HSE06, relaxed": 0.48}, "barrier's_range_across_methods": {"eV": 0.1, "percent_of_their_mean": 19}, "zero-point_change_eV": -0.03, "rates": {"100 °C": {"prefactor_THz": 18.0, "log10_of_the_rate_per_second": {"r²SCAN": 6.8, "HSE06": 6.8, "DD-PBE0": 6.4, "HISS": 5.5, "HSE06, relaxed": 6.8}, "range_in_decades": 1.3}, "250 °C": {"prefactor_THz": 17.0, "log10_of_the_rate_per_second": {"r²SCAN": 8.6, "HSE06": 8.6, "DD-PBE0": 8.3, "HISS": 7.7, "HSE06, relaxed": 8.6}, "range_in_decades": 0.9}, "400 °C": {"prefactor_THz": 16.0, "log10_of_the_rate_per_second": {"r²SCAN": 9.6, "HSE06": 9.6, "DD-PBE0": 9.4, "HISS": 8.9, "HSE06, relaxed": 9.6}, "range_in_decades": 0.7}}}, {"hop": "Cl moves to another place", "its_move_Å": 1.55, "its_metals": {"kept": "Zn", "lost": "Zn", "gained": "In"}, "saddles_on_the_way": 1, "film's_change": {"furthest_move": "O by 2.60 Å", "move_over_0.5_Å": "9 O, 1 Cl, 3 Zn and 2 Ga", "bonds_broken": "2 In–O, 1 Ga–O and 3 Zn–O", "bonds_made": "3 In–O, 2 Ga–O and 3 Zn–O"}, "saddle": {"its_unstable_mode_moves_most": "O", "its_anions": [{"atom": "Cl", "its_metals_(and_how_many_O_each_has)": "Zn at 2.35 Å (3 O), In at 2.61 Å (5 O)", "Bader_charge_e": -0.64}], "moving_O's_metals": "Zn at 1.78 Å (3 O), Zn at 1.84 Å (4 O)", "atoms_within_3.5_Å_of_the_moving_O_xyz": "O 0.00 0.00 0.00; Zn 0.99 1.47 0.16; Zn 0.55 -1.75 0.09; O 2.47 -1.26 -0.26; Cl -2.22 1.49 0.91; O -0.15 -2.33 -1.87; O 2.03 1.72 -1.56; In 2.39 -0.28 -2.08; O 0.04 -3.18 1.23; O 1.24 3.02 1.10; Ga 0.66 0.50 3.38", "imaginary_wavenumber_cm⁻¹": 145}, "end": {"it_is": "a chloride ion", "its_anions": [{"atom": "Cl", "its_metals_(and_how_many_O_each_has)": "In at 2.57 Å (4 O), Zn at 2.60 Å (3 O)", "Bader_charge_e": -0.67}]}, "end_over_the_start_eV": {"r²SCAN": 1.22, "HSE06": 1.44, "DD-PBE0": 1.5, "HISS": 1.74}, "barrier_eV": {"r²SCAN": 2.3, "HSE06": 2.42, "DD-PBE0": 2.48, "HISS": 2.64, "HSE06, relaxed": 2.41}, "barrier's_range_across_methods": {"eV": 0.35, "percent_of_their_mean": 14}, "zero-point_change_eV": -0.02, "rates": {"100 °C": {"prefactor_THz": 5.4, "log10_of_the_rate_per_second": {"r²SCAN": -18.3, "HSE06": -20.0, "DD-PBE0": -20.8, "HISS": -22.9, "HSE06, relaxed": -19.8}, "range_in_decades": 4.7}, "250 °C": {"prefactor_THz": 5.1, "log10_of_the_rate_per_second": {"r²SCAN": -9.4, "HSE06": -10.6, "DD-PBE0": -11.2, "HISS": -12.7, "HSE06, relaxed": -10.5}, "range_in_decades": 3.3}, "400 °C": {"prefactor_THz": 5.0, "log10_of_the_rate_per_second": {"r²SCAN": -4.5, "HSE06": -5.4, "DD-PBE0": -5.9, "HISS": -7.1, "HSE06, relaxed": -5.4}, "range_in_decades": 2.6}}, "notes": ["At the end, relaxing in HSE06 led to another structure, with a move of 0.8 Å, so that has no value.", "Much of the cell rearranges on the way, so its barrier and prefactor may depend strongly on the cell's size."]}], "barriers_of_the_other_hops_that_were_found,_in_r²SCAN_at_the_lower_cutoff_eV": [2.58, 3.08]}], "note_on_the_runs": "A run of rough relaxations has up to four, with the time of all and the steps of the longest.", "run_times": ["rough r²SCAN relaxations of a search, in our DFT code, 6 runs (169 atoms): 117 to 1,731 s each on 4 vCPUs (AMD EPYC, Intel Xeon).", "rough r²SCAN bands, with their saddles and descents, in our DFT code, 19 runs (169 atoms): 326 to 8,664 s each on 4 vCPUs (AMD EPYC, AMD EPYC 9755, Intel Xeon).", "r²SCAN saddle search and single point, in our DFT code, 2 runs (169 atoms): 440 to 460 s each on 8 vCPUs (AMD EPYC 9755).", "single points in HSE06, DD-PBE0, HISS, with the search for lower states, in our DFT code, 4 runs (169 atoms): 56 to 124 s each on one H100.", "HSE06 saddle search and single point, in our DFT code, 2 runs (169 atoms): 31 to 43 s each on one H100.", "r²SCAN relaxation and single point, in our DFT code, 2 runs (169 atoms): 277 to 316 s each on 8 vCPUs (AMD EPYC 9755).", "HSE06 relaxation and single point, in our DFT code, 2 runs (169 atoms): 28 to 29 s each on one H100.", "the whole cell's rough r²SCAN force constants, by finite differences, in our DFT code, 3 runs (169 atoms): 192 to 255 s each on one H100."]}